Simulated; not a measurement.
{"property": "segregation of a dopant, solute or vacancy to a planar fault", "host": "Cu", "host_structure": "fcc", "fault": "top of the slip by 1/6[1 1 -2] on (1 1 1)", "guest": "Sc on a site of Cu", "series": ["Guests on sites of Cu at the top of the slip by 1/6[1 1 -2] on (1 1 1) in fcc Cu"], "definition": "A segregation energy is that of the cell with the guest at a site, less that with it at the reference, 11.4 Å from the fault's middle. A negative one means that the fault binds the guest. The crystal has slipped by 0.53 of the vector, where its energy is highest, so a negative one lowers the barrier to slip.", "method": "r²SCAN, with plane waves and PAW, in a fixed periodic cell of 132 sites, in which the faults lie 23 Å apart and the guest 8.8 Å from its images. The learned potential PET-MAD, which knows no charge, relaxed 15 starts, with the guest or its neighbours pushed off each site. r²SCAN relaxed every atom, from each ideal site, keeping each start's symmetry, with each atomic plane's centre held sideways. The plane waves faded out smoothly about a cutoff of 450 eV, with Gaussian smearing of 0.2 eV, and energies are taken to zero width. It was relaxed on 4×4×1 k-points, and its energy is on 7×7×2. The DFT code's search for lower electronic states ran on each final structure, on the coarser mesh, and included magnetic ones. PBEsol and RPBE repeated the main sites as single points on r²SCAN's structures, at 360 and 360 eV. The structures were scaled by 0.997 for PBEsol and 1.027 for RPBE, which brings the pure host to that functional's own volume. There is no spin–orbit coupling, and no vibration or temperature. Neighbours are listed out to 3.08 Å, or to 1.22 times the nearest one's distance if that is more.", "known_errors": "These segregation energies haven't been checked against measurements. Wider or longer cells, or denser k-meshes, moved the energies of ten substitutional solutes in nonmagnetic elemental metals by 0.005 eV (5%) on average, and at most by 0.02. Larger cells weren't tried in compounds. A search with three times the starts and no symmetry changed one of 13 cases drawn at random, none of them an interstitial, by over 0.01 eV. That was Ni in TiN, by 0.06, which can leave its site in several directions. A metal's expansion is an estimate, corrected by the finer mesh's stress and a guessed stiffness, and can differ by 0.05 Å from its relaxed structure's.", "segregation_energy_on_the_site_nearest_the_fault's_middle_eV": {"r2SCAN": -0.12, "PBEsol": -0.121, "RPBE": -0.102}, "agreement": "The methods agree on the sign. They span 0.019, or 17% of their mean size.", "sites": [{"height_ang": -1.06, "segregation_energy_eV": {"r2SCAN": -0.12, "PBEsol": -0.121, "RPBE": -0.102}, "r2SCAN": {"without_the_guest": {"neighbours_ang": "2 Cu at 2.471, 9 Cu at 2.529, 1 Cu at 3.018, 1 Cu at 3.081", "bader_charge_e": 0.0}, "neighbours_ang": "2 Cu at 2.571, 2 Cu at 2.588, 4 Cu at 2.619, 3 Cu at 2.653, 1 Cu at 2.967, 1 Cu at 3.017", "move_off_the_site_ang": 0.06, "bader_charge_e": 1.52, "segregation_on_the_coarser_mesh_eV": -0.111}}, {"height_ang": -3.13, "segregation_energy_eV": {"r2SCAN": -0.029, "PBEsol": -0.029, "RPBE": -0.023}, "r2SCAN": {"without_the_guest": {"neighbours_ang": "12 Cu at 2.529", "bader_charge_e": 0.0}, "neighbours_ang": "6 Cu at 2.602, 2 Cu at 2.622, 1 Cu at 2.629, 3 Cu at 2.635", "move_off_the_site_ang": 0.02, "bader_charge_e": 1.52, "segregation_on_the_coarser_mesh_eV": -0.033}}, {"height_ang": -5.19, "segregation_energy_eV": {"r2SCAN": -0.003}, "r2SCAN": {"without_the_guest": {"neighbours_ang": "12 Cu at 2.528", "bader_charge_e": 0.0}, "neighbours_ang": "6 Cu at 2.602, 6 Cu at 2.625", "move_off_the_site_ang": 0.0, "bader_charge_e": 1.51, "segregation_on_the_coarser_mesh_eV": 0.008}}, {"height_ang": -9.32, "segregation_energy_eV": {"r2SCAN": -0.001}, "r2SCAN": {"without_the_guest": {"neighbours_ang": "12 Cu at 2.528", "bader_charge_e": 0.0}, "neighbours_ang": "6 Cu at 2.602, 6 Cu at 2.625", "move_off_the_site_ang": 0.0, "bader_charge_e": 1.51, "segregation_on_the_coarser_mesh_eV": 0.003}}, {"height_ang": -11.39, "role": "the reference", "stands_at_eV": 0.0, "r2SCAN": {"without_the_guest": {"neighbours_ang": "12 Cu at 2.528", "bader_charge_e": 0.0}, "neighbours_ang": "6 Cu at 2.602, 6 Cu at 2.625", "move_off_the_site_ang": 0.0, "bader_charge_e": 1.51}}], "change_in_the_fault's_energy_for_each_percent_of_those_sites_mJ_per_m2": {"about": "It's an estimate for dilute guests spread at random, with no segregation. One part sums the energies on the 6 atomic planes of Cu nearest the fault, and is uncertain by about 0.9, from the reference alone. The other is from the fault's own stress, as each per cent changes the lattice by +0.272%, taken as alike along all axes.", "r2SCAN": -6.6, "its_parts": {"from_the_sites": -8.8, "from_the_lattice": 2.3}}, "relaxation_volume_at_the_reference_from_the_cell's_pressure_r2SCAN_ang3": 9.4, "clean_fault_r2SCAN": {"energy_mJ_per_m2": 187, "expansion_along_the_normal_ang": 0.06, "volume_for_each_site_ang3": 11.46}, "perfect_crystal_r2SCAN": {"space_group": "Fm-3m (225)", "unstrained_cell_to_which_the_indices_refer": {"a_ang": 3.576, "b_ang": 3.576, "c_ang": 3.576, "alpha": 90.0, "beta": 90.0, "gamma": 90.0}, "bulk_modulus_at_fixed_shape_and_sites_GPa": 162}, "structures_r2SCAN": {"about": "The atoms are those nearest the guest, in Å from it, with z along the fault's normal.", "cell_ang": [[7.585, -4.379, 0.0], [0.0, 8.759, 0.0], [-0.594, -0.343, 22.775]], "at_a_height_of_-1.06_ang": ["Sc 0.000 0.000 0.000", "Cu -0.625 1.171 2.202", "Cu 0.701 -1.127 2.202", "Cu 1.306 -2.235 -0.029", "Cu -1.282 2.248 -0.029", "Cu 1.306 2.267 -0.073", "Cu 2.616 -0.003 -0.073", "Cu -1.328 -2.259 -0.068", "Cu -2.620 -0.020 -0.068", "Cu -0.001 1.500 -2.187", "Cu 1.298 -0.751 -2.187", "Cu -1.301 -0.751 -2.188", "Cu -1.844 -1.065 2.067", "Cu 1.910 1.103 2.058", "Cu 0.003 -2.890 -2.114", "Cu -2.502 1.447 -2.114", "Cu 2.504 1.446 -2.130", "Cu -0.583 -3.255 2.076", "Cu -3.110 1.122 2.076", "Cu 3.190 -1.077 2.076", "Cu 0.662 3.301 2.076", "Cu -0.599 -0.346 4.179", "Cu -1.874 3.330 2.096", "Cu 1.947 -3.288 2.096", "Cu 3.782 2.183 -0.065", "Cu 0.002 -4.370 -0.055", "Cu -3.784 2.186 -0.055", "Cu -1.257 3.668 -2.132", "Cu 2.548 -2.923 -2.132", "Cu 3.811 -0.747 -2.144"], "at_the_reference": ["Sc 0.000 0.000 0.000", "Cu 1.301 2.253 0.000", "Cu 2.602 0.000 0.000", "Cu -1.301 -2.253 0.000", "Cu 1.301 -2.254 0.000", "Cu -2.602 0.000 0.000", "Cu -1.301 2.254 0.000", "Cu -1.306 -0.754 -2.148", "Cu 1.306 0.754 2.148", "Cu -1.306 0.755 2.148", "Cu -0.001 1.509 -2.148", "Cu 0.001 -1.509 2.148", "Cu 1.306 -0.755 -2.148", "Cu -2.506 -1.447 2.067", "Cu 2.506 1.447 -2.067", "Cu 2.506 -1.447 2.067", "Cu 0.000 -2.894 -2.067", "Cu 0.000 2.894 2.067", "Cu -2.506 1.447 -2.067", "Cu 3.793 2.190 0.000", "Cu 0.000 4.379 0.000", "Cu 3.793 -2.190 0.000", "Cu 3.809 -0.743 -2.082", "Cu -1.261 -3.670 2.082", "Cu 1.261 3.670 -2.082", "Cu -3.809 0.743 2.082", "Cu -2.548 2.927 2.083", "Cu -1.261 3.671 -2.083", "Cu 1.261 -3.671 2.083", "Cu 2.548 -2.927 -2.083"]}, "run_times": ["r²SCAN relaxation of the perfect crystal, in the DFT code (1 atoms): 12 s on 8 vCPUs (AMD EPYC).", "r²SCAN single points of the perfect crystal, in the DFT code (11 atoms): 170 s on 8 vCPUs (AMD EPYC).", "r²SCAN relaxations and single points along a slip, in the DFT code, 2 runs (11 atoms): 108 to 1,056 s each on 16 vCPUs (AMD EPYC).", "a search of a guest's sites and forms on the learned potential PET-MAD (132 atoms): 43 s on 16 vCPUs (Intel Xeon).", "r²SCAN runs of the wide cell without a guest, in the DFT code, 2 runs (132 atoms): 86 to 477 s each on 16 vCPUs (AMD EPYC).", "r²SCAN relaxation and single point of a guest at one site, in the DFT code, 5 runs (132 atoms): 920 to 1,574 s each on 16 vCPUs (AMD EPYC).", "PBEsol search for the perfect crystal's volume, in the DFT code (1 atoms): 4 s on 8 vCPUs (AMD EPYC).", "PBEsol single points on r²SCAN's structures, in the DFT code, 3 runs (132 atoms): 336 to 591 s each on 16 vCPUs (AMD EPYC).", "RPBE search for the perfect crystal's volume, in the DFT code (1 atoms): 6 s on 8 vCPUs (AMD EPYC).", "RPBE single points on r²SCAN's structures, in the DFT code, 3 runs (132 atoms): 373 to 552 s each on 16 vCPUs (AMD EPYC)."]}